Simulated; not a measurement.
{"formula": "GeAt2", "space_group": "P-3m1", "property": "relaxed structure and formation energy", "method": {"name": "r²SCAN+rVV10", "program": "our DFT code", "known_error": "On layered crystals in our tests, it missed measured formation enthalpies by 0.08 eV per atom and volumes by 1.9% on average."}, "notes": ["A learned potential took the relaxation's first steps, and DFT finished it. No distortion of lower symmetry was looked for, except any that an order of spins or orbitals brings, so the crystal may be unstable against one.", "The values with spin–orbit coupling rest on a further run, with no atom moved. All the others leave it out. In our tests on six compounds, our DFT code and VASP differed by 0.01 eV per atom on average in the coupling's effect on the formation energy.", "The hull is built from a list of measured and predicted phases of these elements, in the same method. Most of those were relaxed by a learned potential and then loosely by DFT, which in a few left the potential's cell as it was.", "Nearly all the compounds of At from which the hull is built are copies of like elements' compounds, so a missing competing phase is likelier than usual.", "Spin–orbit coupling, left out unless a result names it, is strong in At. In our r²SCAN tests it raised four astatides' formation energies by 0.2 eV per At atom, lowered KAtF₄'s by as much, and narrowed the astatides' gaps by up to 0.9 eV.", "Astatine has no stable isotope, so this crystal is radioactive.", "The gap in r²SCAN+rVV10 is typically 20 to 30% too narrow, by our tests.", "With spin–orbit coupling a gap in r²SCAN+rVV10 is usually too narrow, so it needn't be nearer the real one than the gap without."], "values": {"formation_energy_eV_per_atom": -0.168, "energy_above_hull_meV_per_atom": 0, "band_gap_eV": 1.46, "gap_is_direct": false, "least_direct_gap_eV": 1.47, "density_g_per_cm3": 7.21, "volume_Å3_per_atom": 37.81, "magnetic_order": "none", "formation_energy_with_spin_orbit_eV_per_atom": -0.083, "band_gap_with_spin_orbit_eV": 0.88, "least_direct_gap_with_spin_orbit_eV": 0.88, "dimensions_of_bonding": 2, "is_polar": false, "nearest_neighbours_Å": {"Ge–At": 3.08}, "neighbours": {"Ge": "6 At at 3.08 Å [GeAt₆ octahedron]", "At": "3 Ge at 3.08 Å"}, "lowest_mixture_of_other_formulas": [{"formula": "GeAt3", "space_group": "R-3", "share_of_atoms": 0.889, "formation_energy_eV_per_atom": -0.141, "structure_is_by_analogy": true}, {"formula": "Ge", "share_of_atoms": 0.111}], "energy_above_that_mixture_meV_per_atom": -42}, "structure": {"cell": {"a": 4.315, "c": 7.034}, "sites": [["Ge", "1a", 0, 0, 0], ["At", "2d", "1/3", "2/3", 0.2578]], "relaxed_in": "r²SCAN+rVV10", "before_relaxation": {"source": "a guess, made by putting other elements into another crystal's structure, with its cell estimated from like compounds, by learned potentials and a fit to DFT's volumes", "space_group": "P-3m1", "cell": {"a": 4.361, "c": 7.235}, "sites": [["Ge", "1a", 0, 0, 0], ["At", "2d", "1/3", "2/3", 0.2571]]}}, "notes_on_the_results": {"notes": ["The strongest bonds, judged by their lengths, form layers, and the shortest contact between those is At–At at 4.22 Å.", "The formation energy is relative to diamond Ge and solid At₂ (a calculated form, as the solid has never been made).", "Another structure of this formula, one built by analogy with a form of PbI₂, in space group R-3m, is level with the crystal, and has nearly the same volume.", "The relaxed crystal is itself among the listed phases, one built by analogy with a form of GeI₂.", "No moments survive from a start with parallel spins.", "The band gap is indirect, from a point near k = (0.08, 0, 0.45) to A. At their nearest, the two edges' k-points lie 0.14 Å⁻¹ apart. The least direct gap lies at A. Here k is in the reciprocal axes of the conventional cell."]}, "run_times": {"relaxation_and_ground_state": ["The learned potential PET-MAD, first guess at the structure, which DFT may not use (3 atoms): 11 s on 4 vCPUs (AMD EPYC).", "Our DFT code, r²SCAN+rVV10 single point, 2 runs (3 atoms): 6 s (75 k-points) and 14 s (81 k-points, spin-polarised) on 4 vCPUs.", "Our DFT code, r²SCAN+rVV10 relaxation, 2 runs (3 atoms): 56 s (450 k-points, 6 steps) and 2.1 min (81 k-points, 26 steps) on 4 vCPUs (Intel Xeon).", "Our DFT code, r²SCAN+rVV10 single point with band energies, 5 runs (3 atoms, 108 k-points): from 6 s (bands at 15 k-points) to 8 s (bands at 26 k-points) on 4 vCPUs (Intel Xeon), summing to 37 s.", "Our DFT code, r²SCAN+rVV10+SOC single point with band energies (3 atoms, 75 k-points, bands at 11 k-points): 29 s on 4 vCPUs (Intel Xeon).", "Our DFT code, r²SCAN+rVV10+SOC single point with band energies (3 atoms, 75 k-points, with a search for the band edges over many further k-points): 22 s on 16 vCPUs (AMD EPYC).", "Together these used 24 vCPU-minutes."]}}